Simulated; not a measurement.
{"formula": "Nb6C5", "space_group": "P3_112", "property": "Bader charges", "method": {"name": "r²SCAN, with Bader's analysis of the density", "program": "our DFT code", "known_error": "In our tests on over 100 crystals, our DFT code's and VASP's mean charges of an element differed by 0.01 e in the median, and by about 0.3 e at most, in perchlorates, where our DFT code's match a calculation with all the electrons."}, "notes": ["Sites are numbered by element in the order of the structure's list, and are given only where an element's atoms differ by 0.05 e or more.", "A Bader charge is not an oxidation state: in a salt it's usually smaller, and in an alloy it also counts how the atoms share the space.", "Our own script averages the atoms' charges, and gives any maximum of the density on a bond between two like atoms of a non-metal or metalloid to those atoms.", "Electrons between the atoms, as in an electride, count as an atom's unless the density has a maximum there."], "structure": {"cell": {"a": 5.489, "c": 15.475}, "sites": [["Nb", "6c", 0.0914, 0.2033, 0.9178], ["Nb", "6c", 0.0905, 0.5364, 0.2554], ["Nb", "6c", 0.4429, 0.2003, 0.7493], ["C", "3a", 0.1104, 0.8896, "1/3"], ["C", "3a", 0.4434, 0.5566, "1/3"], ["C", "3a", 0.7773, 0.2227, "1/3"], ["C", "3b", 0.1135, 0.8865, "5/6"], ["C", "3b", 0.7784, 0.2216, "5/6"]], "relaxed_in": "r²SCAN", "starting_structure": "a guess, made by putting other elements into another crystal's structure, and relaxing or resizing it with learned potentials"}, "values": {"mean_charges_e": {"Nb": 1.56, "C": -1.88}, "charges_of_unlike_sites_e": {"Nb1": 1.54, "Nb2": 1.61, "Nb3": 1.54, "C1": -1.85, "C2": -1.85, "C3": -1.84, "C4": -1.92, "C5": -1.92}, "mean_basin_volumes_Å3": {"Nb": 12.7, "C": 11.7}}, "ground_state": {"method": "r²SCAN", "program": "our DFT code", "energy_above_hull_meV_per_atom": 0, "magnetic_order": "none"}, "run_times": {"this_property": ["Our DFT code, r²SCAN single point with Bader charges (33 atoms, 294 k-points): 44 s on 16 vCPUs (AMD EPYC)."]}}